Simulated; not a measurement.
{"series": "Adsorption of Ti(NMe2)4 on H-ended Si", "what_changes": "the face", "about": "These values are gathered from the members' own records, and the series may have further members that aren't given here. A pair of members is compared in the methods that have both. The methods disagree on it if two put it in opposite orders, each by more than any stated margin, and it's otherwise too close to tell if one is within that margin. Signs are counted likewise. A percentage is null where the mean size is within the margin. Agreement between methods doesn't show that they're right.", "quantities": [{"quantity": "adsorption energy, in eV", "methods_and_checks": ["Plane-wave PAW DFT, with one adsorbate in a periodic slab's cell. A learned potential proposed the poses, r²SCAN+rVV10 relaxed the best, and the other functionals took its lowest structure, which they relaxed again on metals and left as it was elsewhere, so another form may be lower in them. Each value is for the lowest structure found in which the adsorbate stays whole, counted from the clean slab and the free adsorbate, and is negative for binding. A member that reacted in every start, or in effect in its lowest structure, is missing. Reactions weren't searched for and no barrier was calculated, so a member with no remark on a lower product may be only metastable too. Members can also differ in their cell, as each one's coverage shows, and unlike surfaces in their slab's thickness and in how fully they're ended."], "members": [{"member": "Si(100)-(2×1), with one H on each dimer atom", "note": "0.8 per nm²; no bond to the surface; its class is unchecked against measurements", "r²SCAN+rVV10": -0.63, "rev-vdW-DF2": -0.6, "RPBE-D3": -0.61, "HSE06-D3": -0.76, "ωB97M-V": -0.76}, {"member": "Si(110), with one H on each top Si atom", "note": "0.8 per nm²; no bond to the surface; its class is unchecked against measurements", "r²SCAN+rVV10": -0.56, "rev-vdW-DF2": -0.54, "RPBE-D3": -0.54, "HSE06-D3": -0.68, "ωB97M-V": -0.67}, {"member": "Si(111), with one H on each top Si atom", "note": "0.9 per nm²; no bond to the surface; its class is unchecked against measurements", "r²SCAN+rVV10": -0.53, "rev-vdW-DF2": -0.52, "RPBE-D3": -0.55, "HSE06-D3": -0.68, "ωB97M-V": -0.66}], "agreement": {"margin": 0.05, "all methods": {"on_each_member's_sign": {"agree": 3, "disagree": 0}, "on_each_pair's_order": {"agree": 2, "disagree": 0, "too_close_to_tell": 1}}, "rev-vdW-DF2 against r²SCAN+rVV10": {"on_each_member's_sign": {"agree": 3, "disagree": 0}, "on_each_pair's_order": {"agree": 2, "disagree": 0, "too_close_to_tell": 1}, "mean_difference": 0.02, "mean_absolute_difference_as_percent_of_the_mean_size": 3.5, "mean_absolute_difference_in_changes_between_members_as_percent_of_their_mean_size": 20.0}, "RPBE-D3 against r²SCAN+rVV10": {"on_each_member's_sign": {"agree": 3, "disagree": 0}, "on_each_pair's_order": {"agree": 2, "disagree": 0, "too_close_to_tell": 1}, "mean_difference": 0.00667, "mean_absolute_difference_as_percent_of_the_mean_size": 3.5, "mean_absolute_difference_in_changes_between_members_as_percent_of_their_mean_size": 40.0}, "HSE06-D3 against r²SCAN+rVV10": {"on_each_member's_sign": {"agree": 3, "disagree": 0}, "on_each_pair's_order": {"agree": 2, "disagree": 0, "too_close_to_tell": 1}, "mean_difference": -0.133, "mean_absolute_difference_as_percent_of_the_mean_size": 23.3, "mean_absolute_difference_in_changes_between_members_as_percent_of_their_mean_size": 30.0}, "ωB97M-V against r²SCAN+rVV10": {"on_each_member's_sign": {"agree": 3, "disagree": 0}, "on_each_pair's_order": {"agree": 2, "disagree": 0, "too_close_to_tell": 1}, "mean_difference": -0.123, "mean_absolute_difference_as_percent_of_the_mean_size": 21.5, "mean_absolute_difference_in_changes_between_members_as_percent_of_their_mean_size": 20.0}}}]}